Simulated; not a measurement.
{"property": "segregation of a dopant, solute or vacancy to a planar fault", "host": "Ir", "host_structure": "fcc", "fault": "top of the slip by 1/6[1 1 -2] on (1 1 1)", "guest": "Sb on a site of Ir", "series": ["Guests on sites of Ir at the top of the slip by 1/6[1 1 -2] on (1 1 1) in fcc Ir"], "definition": "A segregation energy is that of the cell with the guest at a site, less that with it at the reference, 10.0 Å from the fault's middle. A negative one means that the fault binds the guest. The crystal has slipped by 0.58 of the vector, where its energy is highest, so a negative one lowers the barrier to slip.", "method": "r²SCAN, with plane waves and PAW, in a fixed periodic cell of 120 sites, in which the faults lie 22 Å apart and the guest 9.4 Å from its images. The learned potential PET-MAD, which knows no charge, relaxed 15 starts, with the guest or its neighbours pushed off each site. r²SCAN relaxed every atom, from each ideal site, keeping each start's symmetry, with each atomic plane's centre held sideways. The plane waves faded out smoothly about a cutoff of 570 eV, with Gaussian smearing of 0.2 eV, and energies are taken to zero width. It was relaxed on 4×4×1 k-points, and its energy is on 7×7×2. The DFT code's search for lower electronic states ran on each final structure, on the coarser mesh, and included magnetic ones. PBEsol and RPBE repeated the main sites as single points on r²SCAN's structures, at 330 and 330 eV. The structures were scaled by 0.996 for PBEsol and 1.011 for RPBE, which brings the pure host to that functional's own volume. There is no spin–orbit coupling, and no vibration or temperature. Neighbours are listed out to 3.32 Å, or to 1.22 times the nearest one's distance if that is more.", "known_errors": "These segregation energies haven't been checked against measurements. Wider or longer cells, or denser k-meshes, moved the energies of ten substitutional solutes in nonmagnetic elemental metals by 0.005 eV (5%) on average, and at most by 0.02. Larger cells weren't tried in compounds. A search with three times the starts and no symmetry changed one of 13 cases drawn at random, none of them an interstitial, by over 0.01 eV. That was Ni in TiN, by 0.06, which can leave its site in several directions. A metal's expansion is an estimate, corrected by the finer mesh's stress and a guessed stiffness, and can differ by 0.05 Å from its relaxed structure's.", "segregation_energy_on_the_site_nearest_the_fault's_middle_eV": {"r2SCAN": -0.377, "PBEsol": -0.396, "RPBE": -0.37}, "agreement": "The methods agree on the sign. They span 0.026, or 7% of their mean size.", "sites": [{"height_ang": -1.16, "segregation_energy_eV": {"r2SCAN": -0.377, "PBEsol": -0.396, "RPBE": -0.37}, "r2SCAN": {"without_the_guest": {"neighbours_ang": "2 Ir at 2.695, 3 Ir at 2.707, 6 Ir at 2.719, 1 Ir at 3.220", "bader_charge_e": -0.02}, "neighbours_ang": "2 Ir at 2.702, 3 Ir at 2.749, 1 Ir at 2.754, 2 Ir at 2.771, 2 Ir at 2.784, 1 Ir at 2.811, 1 Ir at 3.198", "move_off_the_site_ang": 0.06, "bader_charge_e": 0.99, "segregation_on_the_coarser_mesh_eV": -0.371}}, {"height_ang": -3.37, "segregation_energy_eV": {"r2SCAN": -0.137, "PBEsol": -0.125, "RPBE": -0.12}, "r2SCAN": {"without_the_guest": {"neighbours_ang": "3 Ir at 2.707, 9 Ir at 2.718", "bader_charge_e": 0.02}, "neighbours_ang": "2 Ir at 2.732, 5 Ir at 2.748, 2 Ir at 2.757, 2 Ir at 2.786, 1 Ir at 2.794", "move_off_the_site_ang": 0.04, "bader_charge_e": 1.05, "segregation_on_the_coarser_mesh_eV": -0.121}}, {"height_ang": -5.58, "segregation_energy_eV": {"r2SCAN": 0.063}, "r2SCAN": {"without_the_guest": {"neighbours_ang": "12 Ir at 2.718", "bader_charge_e": 0.0}, "neighbours_ang": "4 Ir at 2.748, 2 Ir at 2.754, 5 Ir at 2.763, 1 Ir at 2.765", "move_off_the_site_ang": 0.01, "bader_charge_e": 1.03, "segregation_on_the_coarser_mesh_eV": 0.064}}, {"height_ang": -7.8, "segregation_energy_eV": {"r2SCAN": 0.008}, "r2SCAN": {"without_the_guest": {"neighbours_ang": "12 Ir at 2.719", "bader_charge_e": 0.0}, "neighbours_ang": "6 Ir at 2.751, 5 Ir at 2.765, 1 Ir at 2.768", "move_off_the_site_ang": 0.0, "bader_charge_e": 1.03, "segregation_on_the_coarser_mesh_eV": 0.013}}, {"height_ang": -10.02, "role": "the reference", "stands_at_eV": 0.0, "r2SCAN": {"without_the_guest": {"neighbours_ang": "12 Ir at 2.719", "bader_charge_e": 0.0}, "neighbours_ang": "6 Ir at 2.750, 6 Ir at 2.764", "move_off_the_site_ang": 0.0, "bader_charge_e": 1.03}}], "change_in_the_fault's_energy_for_each_percent_of_those_sites_mJ_per_m2": {"about": "It's an estimate for dilute guests spread at random, with no segregation. One part sums the energies on the 6 atomic planes of Ir nearest the fault, and is uncertain by about 1.2, from the reference alone. The other is from the fault's own stress, as each per cent changes the lattice by +0.117%, taken as alike along all axes.", "r2SCAN": -22.6, "its_parts": {"from_the_sites": -22.6, "from_the_lattice": -0.1}}, "relaxation_volume_at_the_reference_from_the_cell's_pressure_r2SCAN_ang3": 5.0, "clean_fault_r2SCAN": {"energy_mJ_per_m2": 730, "expansion_along_the_normal_ang": 0.07, "volume_for_each_site_ang3": 14.26}, "perfect_crystal_r2SCAN": {"space_group": "Fm-3m (225)", "unstrained_cell_to_which_the_indices_refer": {"a_ang": 3.845, "b_ang": 3.845, "c_ang": 3.845, "alpha": 90.0, "beta": 90.0, "gamma": 90.0}, "bulk_modulus_at_fixed_shape_and_sites_GPa": 377}, "structures_r2SCAN": {"about": "The atoms are those nearest the guest, in Å from it, with z along the fault's normal.", "cell_ang": [[8.157, -4.709, 0.0], [0.0, 9.419, 0.0], [-0.571, 1.24, 22.269]], "at_a_height_of_-1.16_ang": ["Sb 0.000 0.000 0.000", "Ir -0.586 1.274 2.307", "Ir 0.809 -1.145 2.311", "Ir 2.747 0.005 -0.057", "Ir 1.376 2.379 -0.057", "Ir -1.373 -2.382 -0.065", "Ir -2.753 0.005 -0.067", "Ir 1.367 -2.407 -0.061", "Ir -1.404 2.389 -0.064", "Ir 1.367 -0.794 -2.290", "Ir -0.006 1.586 -2.290", "Ir -1.385 -0.797 -2.312", "Ir -1.950 -1.124 2.272", "Ir 2.143 1.237 2.283", "Ir 2.709 1.565 -2.266", "Ir -0.004 -3.138 -2.267", "Ir -2.721 1.567 -2.268", "Ir -0.575 -3.473 2.270", "Ir -3.297 1.242 2.271", "Ir 3.504 -1.114 2.273", "Ir 0.786 3.595 2.272", "Ir -0.578 -0.332 4.474", "Ir 2.141 -3.474 2.274", "Ir -1.940 3.592 2.274", "Ir 4.063 -2.356 -0.060", "Ir -0.008 4.698 -0.060", "Ir 4.077 -0.789 -2.274", "Ir 2.718 -3.142 -2.275", "Ir -1.362 3.927 -2.275", "Ir -2.729 -3.143 -2.275"], "at_the_reference": ["Sb 0.000 0.000 0.000", "Ir 1.374 2.382 -0.001", "Ir 2.750 0.000 0.000", "Ir -1.376 -2.381 0.001", "Ir -2.750 0.001 0.000", "Ir 1.376 -2.382 0.002", "Ir -1.376 2.383 -0.002", "Ir 1.377 -0.794 -2.260", "Ir -1.378 0.795 2.260", "Ir -0.001 -1.593 2.259", "Ir -1.379 -0.796 -2.259", "Ir 0.000 1.593 -2.260", "Ir 1.380 0.797 2.260", "Ir 2.717 1.569 -2.223", "Ir 0.000 -3.137 -2.223", "Ir 2.717 -1.568 2.223", "Ir -2.717 1.568 -2.224", "Ir -0.001 3.138 2.222", "Ir -2.718 -1.568 2.223", "Ir -4.078 -2.354 0.000", "Ir 0.000 -4.709 -0.001", "Ir 4.078 -2.354 0.000", "Ir 2.723 3.142 2.226", "Ir 4.082 -0.788 -2.227", "Ir -4.083 0.789 2.226", "Ir -2.724 -3.141 -2.227", "Ir -1.359 3.930 -2.227", "Ir 1.359 -3.930 2.226", "Ir 2.724 -3.142 -2.227", "Ir -2.725 3.142 2.226"]}, "run_times": ["r²SCAN relaxation of the perfect crystal, in the DFT code (1 atoms): 14 s on 8 vCPUs (AMD EPYC).", "r²SCAN single points of the perfect crystal, in the DFT code (10 atoms): 239 s on 8 vCPUs (AMD EPYC).", "r²SCAN relaxations and single points along a slip, in the DFT code, 2 runs (10 atoms): 245 to 1,993 s each on 16 vCPUs (AMD EPYC).", "a search of a guest's sites and forms on the learned potential PET-MAD (120 atoms): 44 s on 16 vCPUs (Intel Xeon).", "r²SCAN runs of the wide cell without a guest, in the DFT code, 2 runs (120 atoms): 366 to 1,418 s each on 16 vCPUs (AMD EPYC, Intel Xeon).", "r²SCAN relaxation and single point of a guest at one site, in the DFT code, 5 runs (120 atoms): 1,329 to 4,544 s each on 32 vCPUs (AMD EPYC, AMD EPYC 9755, Intel Xeon).", "PBEsol search for the perfect crystal's volume, in the DFT code (1 atoms): 5 s on 8 vCPUs (AMD EPYC).", "PBEsol single points on r²SCAN's structures, in the DFT code, 3 runs (120 atoms): 1,234 to 2,148 s each on 16 vCPUs (Intel Xeon, Intel Xeon Platinum 8259CL).", "RPBE search for the perfect crystal's volume, in the DFT code (1 atoms): 4 s on 8 vCPUs (AMD EPYC).", "RPBE single points on r²SCAN's structures, in the DFT code, 3 runs (120 atoms): 489 to 2,501 s each on 16 vCPUs (AMD EPYC 9R45, Intel Xeon, Intel Xeon 6975P-C)."]}